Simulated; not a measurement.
{"formula": "Ca3Ac2Sb3O14", "space_group": "C2/m", "property": "orbital make-up of the electronic states", "method": {"name": "r²SCAN, with Löwdin's projections of the states", "program": "our DFT code", "known_error": "In our tests on 61 crystals, our DFT code and VASP agreed within 0.05 eV on a centre and 1 point on a share nine times in ten, but another choice of orbitals often changes a share by 10 to 60% of itself, and typically moves a centre by 0.1 eV, or by 0.3 for an early metal's d and 0.7 for a metal's p."}, "notes": ["Our DFT code projects the states on free atoms' orbitals, made orthogonal by Löwdin's method, and our own script averages over energy, so counts and shares are approximate.", "A shell's centre is the mean energy of the middle 80% of its filled states, over all its element's atoms, and its marks are the means around their 10% and 90% points. Its count includes its share of the bonds, so a formally empty shell has one too.", "What a shell has below the lowest energy that is counted, as in the 2s bands of N, O and F, is left out, so its count can be short.", "Energies are from the Fermi level, and states are counted down to −12 eV, or −17 for Sb 5s. A shell may have gaps between its marks, so its centre is a mean and needn't be a level. Weight in a distant band can pull a mark far out, and the centre too.", "Densities of states are of both spins, and are converged to about 5%, except beside narrow peaks and in dips. Those at the Fermi level are averaged over about 0.1 eV, so beside a steep edge they take in its tail.", "The rest of the states lies in shells that aren't named, such as most elements' outer s, or in no orbital, as between the atoms. Most metals' empty p shells aren't projected on, so their neighbours' counts and shares take in part of that weight.", "The empty d shell of Ca is projected on for the shares, and not for the counts.", "The d shells of Ca and Ac are wide enough to take in part of the neighbours' states, so their weight in the filled states and at the Fermi level can be too high.", "The f shell of Ac is empty in the free atom, so its count is mixed in from other states, and its weight in the filled states and at the Fermi level depends much on the projection.", "These states are calculated without spin–orbit coupling, which would split Sb 5p.", "The remaining notes are on the crystal's structure and ground state.", "Without a U, r²SCAN can turn an insulating oxide or halide with moments into a metal.", "r²SCAN can give a metal moments that are too large, or that the real one lacks, and can choose the wrong order."], "caution": "The crystal's structure or ground state is in some doubt; see the notes after the results.", "values": {"filled_shells": {"Ac 6d": {"electrons_per_atom": 1.1, "centre_eV": -2.15, "lower_mark_eV": -4.2, "upper_mark_eV": -0.9}, "Ac 5f": {"electrons_per_atom": 0.5, "centre_eV": -1.62, "lower_mark_eV": -5.7, "upper_mark_eV": -0.4}, "Sb 5s": {"electrons_per_atom": 0.7, "centre_eV": -7.61, "lower_mark_eV": -9.1, "upper_mark_eV": -5.1}, "Sb 5p": {"electrons_per_atom": 1.1, "centre_eV": -4.22, "lower_mark_eV": -6.3, "upper_mark_eV": -2.6}, "O 2p": {"electrons_per_atom": 5.0, "centre_eV": -1.79, "lower_mark_eV": -4.8, "upper_mark_eV": -0.5}}, "states_at_the_fermi_level_per_eV_per_atom": 0.23, "mean_states_per_eV_per_atom_in_ranges_from_the_fermi_level": {"−1.5 to 0 eV": 1.11, "−0.3 to 0 eV": 0.45, "0 to 0.3 eV": 0.15, "0 to 1.5 eV": 0.031}, "shares_at_the_fermi_level_percent": {"O 2p": 90, "Ca 3d": 2, "Ac 5f": 2, "Ac 6d": 1, "the rest": 4}, "states_at_the_fermi_level_per_eV_per_atom_of_its_element": {"Ca 3d": 0.038, "Ac 6d": 0.029, "Ac 5f": 0.045, "Sb 5s": 0.001, "Sb 5p": 0.002, "O 2p": 0.32}}, "structure": {"cell": {"a": 13.115, "b": 7.647, "c": 7.579, "beta": 125.37}, "sites": [["Ca", "2a", 0, 0, 0], ["Ca", "2b", 0, 0.5, 0], ["Ca", "2c", 0, 0, 0.5], ["Ac", "4f", 0.25, 0.25, 0.5], ["Sb", "2d", 0, 0.5, 0.5], ["Sb", "4e", 0.25, 0.25, 0], ["O", "4i", 0.1164, 0, 0.3718], ["O", "4i", 0.195, 0, 0.9033], ["O", "4i", 0.4125, 0, 0.6388], ["O", "8j", 0.1163, 0.3025, 0.6833], ["O", "8j", 0.1333, 0.2607, 0.0794]], "relaxed_in": "r²SCAN", "starting_structure": "a guess, made by putting other elements into another crystal's structure, and relaxing or resizing it with learned potentials"}, "ground_state": {"method": "r²SCAN", "program": "our DFT code", "energy_above_hull_meV_per_atom": 44, "magnetic_order": "ferromagnetic", "kind_of_order_is_decided_in_this_method": false}, "notes_on_the_results": {"notes": ["Within 1.5 eV of the Fermi level the density of states, per eV and atom and averaged over about 0.1 eV, is highest (1.43) at −1.05 eV. It stays above half of that from −2.43 to −0.23 eV, which reaches beyond those 1.5 eV. Within 1.5 eV of the Fermi level it is lowest (0.000) at the upper end of that range.", "The remaining notes are on the crystal's structure and ground state.", "The magnetic order is undecided, since the lowest states are too close to rank with confidence.", "The ground state's Fermi level lies about 0.3 eV below a gap of about 2.8 eV, with 1 hole between them for every 22 atoms. A functional without exact exchange, or a high symmetry, can spread out a carrier that the real crystal traps."]}, "run_times": {"this_property": ["Our DFT code, r²SCAN single point with density of states, 2 runs (22 atoms, 6×6×6 k-mesh, 11×11×11 k-mesh for the density of states, spin-polarised): 5.0 min each on 16 vCPUs (Intel Xeon).", "Of these, the runs added for the analysis of the shells (methods run: r²SCAN) used 80 vCPU-minutes.", "Of these, the runs added for the analysis of the Fermi level (methods run: r²SCAN) used 79 vCPU-minutes.", "A calculation may also rest on runs that weren't added for it."]}}